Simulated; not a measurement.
{"property": "local vibrational modes of a defect", "host": "4H-SiC", "formula": "SiC", "defect": "C on a site of Si paired with C on a site of Si", "symbol": "C_Si–C_Si", "charge": "+1", "space_group_of_the_host": "P6_3mc", "series": ["Local modes of C on a site of Si paired with another defect, in 4H-SiC", "Local modes of C_Si–C_Si in 4H-SiC, by charge", "Local modes of C_Si–C_Si(+1) across hosts"], "method": "Every value is calculated by DFT, and not measured, in the plane-wave PAW program VASP 6.6.1, and is in the meta-GGA r²SCAN unless it's under another method's name. The cell has 96 sites, on the lattice of r²SCAN in our DFT code, with one mean-value k-point, a cutoff of 500 eV and the PAW files C_GW_new and Si. Its charge has a uniform background, and its forces no correction for that. Each run began with a rough one in PBEsol, from neutral atoms, whose mismatch in charge can set off a BRMIX warning there. The form and spin that it starts from were the lowest at this charge in HSE06, in a search of many sites, shapes and spins in our DFT code, on an earlier build, in which this charge is stable for some Fermi levels. That leaves out states whose carrier spreads into the host's bands. Such a search misses a lower form in about 4% of cases. r²SCAN relaxed that start, and moved each light atom (C#1 and C#2) by ±0.02 Å along three axes. The other force constants began as the perfect supercell's in r²SCAN, with guessed springs for new bonds. Those that a local mode needs were then calculated, by further moves along it, until at least 95% of it lay along calculated moves. That analysis is by our own code. To compare methods, the screened hybrid HSE06 and the GGAs PBEsol and RPBE were each set to relax the defect in that cell, and to move it there along the highest of those modes, up to three (only the highest of a degenerate set), allowing for a small change in their shape. All keep that one lattice. Each method's own would change its values. There is no dispersion term, spin–orbit coupling, temperature or zero-point expansion of the lattice.", "lab_check": "For modes of heavier atoms, r²SCAN passed a check against 45 measured lines in semiconductors, with none in an oxide. It found no mode for one. Its harmonic values of the rest were 2.0% off on average and 9% at worst, and its changes between defects in one host were 8% off, with the right sign in 269 of the 270 that were over 3%. HSE06 was about 2% off, and PBEsol and RPBE 3 to 4% too low. Over both H and heavier atoms, 45 isotope shifts were 4.6% off. Most of the measured lines were read in abstracts, reviews and tables, and no mode in a gap of the host's bands was among them.", "known_error": "In 95 defects in oxides, nitrides and other crystals with wide gaps, a cell of about twice this size changed local modes by 0.5% on average and 2.6% at most, but for one that relaxed otherwise. A 2×2×2 k-mesh changed those of about 120 defects by 0.2% on average and 3% at most. Harder PAW files at 950 eV changed 115 defects' modes by 0.5% on average and 7% at most. Moving every atom changed three defects' by at most 0.2%. A mode near a band's edge can count as local in one cell and not in another, and one can be missed if it's weakly localised, above all in a gap, or if it lies mostly on a displaced neighbour. Under 1,000 cm⁻¹ HSE06's values, which come from its forces, are now and then rough. ", "definitions": "A local mode here lies outside the perfect crystal's phonon bands (over 1% above their top, or in a gap and 2.5% clear of them), and has at least 30% of its kinetic energy on the light atoms and their neighbours. The defect's other atoms may have modes of their own, which are given apart, and only where they were calculated and lie over 2% above the bands. The point group is that of the atoms within about 3 Å of the defect, to 0.05 Å. Modes that it makes degenerate are given as one, at their mean, since the cell's shape and its k-points can split them, and can lower the point group too. Wavenumbers are harmonic unless they're called anharmonic, and are for each element's commonest isotope. Whether a mode shows in infrared absorption or Raman scattering isn't calculated. A light atom's force constants and own wavenumbers are with every other atom held, along its three principal axes, and aren't lines of a spectrum. Its quartiles are those of the wavenumbers among which its kinetic energy along that axis is shared once all atoms move. Inside the host's bands these are rough, since they rest mostly on the perfect crystal's force constants, and are no sharp lines. A small v is a vacancy.", "notes": ["In the search this charge was stable over less than 0.15 eV of Fermi levels in HSE06 and not stable in r²SCAN, so it may not occur in equilibrium.", "PBEsol has no value for a mode that may mix strongly with others in that method, or that it found unstable."], "structure_in_r²SCAN": {"shape": "One C lies 0.45 Å from a 4-fold site of Si, with 3 C at 1.53 to 1.54 Å. One C lies on a 4-fold site of Si, with 4 C at 1.57 to 1.69 Å. Those two atoms are 3.50 Å apart.", "point_group": "C1", "atoms_Å": {"C#1": "0.000 0.000 0.000", "C#2": "-1.555 -3.136 -0.157", "C#3": "1.316 0.401 -0.666", "C#4": "-1.320 0.402 -0.664", "C#5": "-0.003 -0.369 1.497", "C#6": "-0.225 -2.572 -0.770", "C#7": "-2.902 -2.318 -0.710", "C#8": "-1.572 -4.717 -0.717", "C#9": "-1.542 -3.098 1.532"}, "largest_force_left_eV/Å": 0.002}, "electrons_in_r²SCAN": {"net_spin_μB": 1, "moments_in_the_atoms'_spheres_μB": {"C#6": 0.4, "C#8": 0.05}, "least_gap_within_one_spin_at_the_k_point_eV": 1.46, "energies_of_other_net_spins_above_it_unrelaxed_eV": {"3 μB": 2.0}}, "top_of_the_host's_phonon_bands_in_r²SCAN": "956 cm⁻¹, from the force constants of a perfect cell of 160 sites. Those lack the long-range field of the longest longitudinal optical waves, which may lie higher, or in a gap. Without that field a gap among the optical bands can also close, and a mode in it then isn't listed.", "local_modes": [{"r²SCAN_wavenumber_cm⁻¹": 1002, "degeneracy": 1, "lies": "5% above the host's phonon bands, but so near them that the longest longitudinal optical waves, which the cell lacks, may reach it", "shares_of_its_kinetic_energy": {"C#1": 0.54, "C#3": 0.15, "C#4": 0.11, "C#5": 0.06}, "moves_for_a_longest_of_1": {"C#1": "-0.99 -0.04 0.16", "C#3": "0.50 -0.01 -0.16", "C#4": "0.46 0.03 0.03", "C#5": "0.34 0.04 -0.07", "C#6": "0.07 0.00 -0.02", "C#7": "-0.05 -0.05 -0.01"}, "changes_of_bonds_with_those_moves": {"C#1–C#3": 1.43, "C#1–C#4": -1.16, "C#1–C#5": -0.25, "C#2–C#6": 0.11}, "direction_of_C#1's_move": "81° from the c axis", "isotopes_in_r²SCAN": [{"change": "¹³C in place of ¹²C at C#1 and C#2", "wavenumber_cm⁻¹": 982, "shift_cm⁻¹": -20.3}], "by_method_cm⁻¹": {"r²SCAN": 1002, "HSE06": 1039, "PBEsol": 1006, "RPBE": 999}, "methods'_range_as_%_of_their_mean": 4.0}, {"r²SCAN_wavenumber_cm⁻¹": 989, "degeneracy": 1, "lies": "3% above the host's phonon bands, but so near them that the longest longitudinal optical waves, which the cell lacks, may reach it", "shares_of_its_kinetic_energy": {"C#1": 0.5, "C#5": 0.12, "C#4": 0.11, "C#3": 0.08}, "moves_for_a_longest_of_1": {"C#1": "-0.18 0.31 -0.93", "C#2": "-0.03 0.03 -0.09", "C#3": "-0.02 -0.10 0.40", "C#4": "0.19 -0.09 0.42", "C#5": "0.06 -0.22 0.43", "C#6": "0.01 -0.03 0.09", "C#7": "-0.02 -0.03 0.06", "C#8": "0.03 0.00 0.05", "C#9": "0.09 0.03 -0.01"}, "changes_of_bonds_with_those_moves": {"C#1–C#3": -0.55, "C#1–C#4": -1.01, "C#1–C#5": 1.45}, "direction_of_C#1's_move": "21° from the c axis", "isotopes_in_r²SCAN": [{"change": "¹³C in place of ¹²C at C#1 and C#2", "wavenumber_cm⁻¹": 970, "shift_cm⁻¹": -18.5}], "by_method_cm⁻¹": {"r²SCAN": 989, "HSE06": 1024, "PBEsol": 992, "RPBE": 986}, "methods'_range_as_%_of_their_mean": 3.8}, {"r²SCAN_wavenumber_cm⁻¹": 709, "degeneracy": 1, "lies": "in the gap between the host's phonon bands, from 627 to 740 cm⁻¹", "motion": "It's mostly a motion of other atoms, with under a tenth of its kinetic energy on C#1 and C#2.", "shares_of_its_kinetic_energy": {"C#7": 0.2, "C#9": 0.13, "C#8": 0.08, "C#2": 0.03}, "moves_for_a_longest_of_1": {"C#1": "0.07 0.14 0.04", "C#2": "0.35 -0.01 -0.10", "C#3": "-0.11 -0.12 -0.16", "C#4": "-0.02 -0.10 0.18", "C#5": "0.00 -0.05 -0.08", "C#6": "0.07 0.01 0.07", "C#7": "-0.65 0.62 -0.44", "C#8": "0.20 -0.53 -0.26", "C#9": "0.20 0.02 0.80"}, "changes_of_bonds_with_those_moves": {"C#1–C#3": -0.14, "C#2–C#6": -0.29, "C#2–C#7": 1.23, "C#2–C#8": 0.55, "C#2–C#9": 0.89}, "isotopes_in_r²SCAN": [{"change": "¹³C in place of ¹²C at C#1 and C#2", "wavenumber_cm⁻¹": 708, "shift_cm⁻¹": -0.9}], "by_method_cm⁻¹": {"r²SCAN": 709, "HSE06": 720, "RPBE": 709}, "methods'_range_as_%_of_their_mean": 1.6}, {"r²SCAN_wavenumber_cm⁻¹": 688, "degeneracy": 1, "lies": "in the gap between the host's phonon bands, from 627 to 740 cm⁻¹", "shares_of_its_kinetic_energy": {"C#9": 0.24, "C#7": 0.2, "C#8": 0.15, "C#2": 0.14}, "moves_for_a_longest_of_1": {"C#2": "0.35 -0.54 0.42", "C#3": "-0.05 -0.02 -0.06", "C#4": "-0.08 0.11 0.10", "C#5": "0.09 -0.13 -0.14", "C#6": "0.13 0.03 -0.02", "C#7": "-0.86 0.31 -0.17", "C#8": "0.14 0.55 0.57", "C#9": "0.22 -0.14 -0.97"}, "changes_of_bonds_with_those_moves": {"C#1–C#5": -0.12, "C#2–C#6": 0.19, "C#2–C#7": 1.59, "C#2–C#8": -1.07, "C#2–C#9": -1.38}, "isotopes_in_r²SCAN": [{"change": "¹³C in place of ¹²C at C#1 and C#2", "wavenumber_cm⁻¹": 684, "shift_cm⁻¹": -3.6}]}, {"r²SCAN_wavenumber_cm⁻¹": 675, "degeneracy": 1, "lies": "in the gap between the host's phonon bands, from 627 to 740 cm⁻¹", "shares_of_its_kinetic_energy": {"C#8": 0.38, "C#9": 0.22, "C#2": 0.14}, "moves_for_a_longest_of_1": {"C#2": "-0.04 0.44 0.44", "C#3": "0.03 0.12 0.03", "C#4": "-0.05 0.12 0.02", "C#5": "0.02 -0.09 -0.06", "C#6": "-0.12 -0.07 0.08", "C#7": "0.04 0.02 0.15", "C#8": "0.04 -0.95 -0.31", "C#9": "0.00 0.09 -0.76"}, "changes_of_bonds_with_those_moves": {"C#2–C#6": -0.11, "C#2–C#7": -0.17, "C#2–C#8": 1.56, "C#2–C#9": -1.21}, "isotopes_in_r²SCAN": [{"change": "¹³C in place of ¹²C at C#1 and C#2", "wavenumber_cm⁻¹": 671, "shift_cm⁻¹": -3.3}]}], "light_atoms_in_r²SCAN": [{"atom": "C#1", "neighbours_Å": {"C#3": 1.529, "C#4": 1.532, "C#5": 1.542}, "principal_axes": [{"axis": "-0.98 -0.04 0.19", "force_constant_eV/Å²": 30.6, "own_wavenumber_cm⁻¹": 833, "quartiles_cm⁻¹": [570, 1000, 1000]}, {"axis": "0.19 -0.32 0.93", "force_constant_eV/Å²": 29.6, "own_wavenumber_cm⁻¹": 819, "quartiles_cm⁻¹": [560, 990, 990]}, {"axis": "0.02 0.95 0.32", "force_constant_eV/Å²": 16.3, "own_wavenumber_cm⁻¹": 609, "quartiles_cm⁻¹": [520, 570, 750]}]}, {"atom": "C#2", "neighbours_Å": {"C#6": 1.569, "C#7": 1.67, "C#8": 1.677, "C#9": 1.689}, "principal_axes": [{"axis": "-0.87 -0.27 0.40", "force_constant_eV/Å²": 26.8, "own_wavenumber_cm⁻¹": 779, "quartiles_cm⁻¹": [600, 840, 950]}, {"axis": "-0.48 0.37 -0.79", "force_constant_eV/Å²": 21.3, "own_wavenumber_cm⁻¹": 694, "quartiles_cm⁻¹": [600, 640, 820]}, {"axis": "-0.06 0.89 0.45", "force_constant_eV/Å²": 17.8, "own_wavenumber_cm⁻¹": 635, "quartiles_cm⁻¹": [560, 640, 670]}]}], "bonds_by_method_Å": {"mean from C#1 to C#3, C#4 and C#5": {"r²SCAN": 1.534, "HSE06": 1.526, "PBEsol": 1.532, "RPBE": 1.537}, "C#2–C#6": {"r²SCAN": 1.569, "HSE06": 1.566, "PBEsol": 1.563, "RPBE": 1.569}}, "host_crystal": {"primitive_cell_Å": ["3.0779 0.0000 0.0000", "-1.5390 2.6655 0.0000", "0.0000 0.0000 10.0772"], "supercell_matrices": {"96 sites": [[4, 2, 0], [-2, 2, 0], [1, 2, 1]]}}, "run_times": ["r²SCAN relaxation, force constants and local modes, in VASP, in the small cell (96 atoms): 7,228 s on 16 vCPUs (AMD EPYC).", "HSE06 relaxation and displacements, in VASP, in the small cell (96 atoms): 2,657 s on 32 vCPUs (Intel Xeon).", "PBEsol relaxation and displacements, in VASP, in the small cell (96 atoms): 868 s on 16 vCPUs (Intel Xeon).", "RPBE relaxation and displacements, in VASP, in the small cell (96 atoms): 546 s on 16 vCPUs (AMD EPYC).", "r²SCAN single point at another spin, in VASP, in the small cell (96 atoms): 87 s on 16 vCPUs (AMD EPYC)."]}